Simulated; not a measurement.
{"formula": "Ca4GeSi", "space_group": "R-3m", "property": "lattice thermal conductivity", "of": {"temperature_K": 300}, "method": {"name": "the phonons' Boltzmann equation with three-phonon, four-phonon and isotope scattering, and wave-like tunnelling between branches, on forces from r²SCAN", "program": "The DFT code, phono3py 4.13 and FourPhonon 1.3, with our own scripts for the force constants", "known_error": "In our test of r²SCAN near 300 K on 44 crystals that are bonded in three dimensions, it lay typically 13% above single crystals' measured values and 50% above polycrystals', and one in ten was off by a factor of 2."}, "notes": ["Ge and Si are ordered here on sites with like surroundings, over which a real sample may mix them at random. The conductivity is the ordered model's. Scattering by disorder is left out, so the disordered alloy's may be several times lower, above all where it mixes unlike masses.", "The conductivity is a mean over directions, for the perfect lattice as it is at 0 K, whether or not that survives to this temperature.", "The force constants were fitted to the forces in 124 randomly displaced supercells, with Born charges found by perturbation theory with r²SCAN.", "The strongest bonds set the cubic forces' share, which says little of a loosely held atom.", "The carriers' medians are weighted by the heat that each mode carries, and that of the free path needn't be the product of the other two. These medians follow whichever modes still carry the heat, so more scattering can raise them.", "Branches are counted from the lowest at each wavevector.", "The phonons' mesh has 2,025 wavevectors, and a listed mode's share of the heat is that of all its equivalent wavevectors together. The modes nearest Γ also stand for the longer waves that the mesh misses, so their shares, and those of the lowest frequencies, depend on the mesh.", "Tunnelling between branches is in the conductivity, and is left out of the shares of the heat and of the medians.", "An element's sites are numbered in the order in which the structure lists them.", "Wavevectors q are in the reciprocal axes of the conventional cell."], "structure": {"cell": {"a": 5.068, "c": 24.827}, "sites": [["Ca", "6c", 0, 0, 0.1251], ["Ca", "6c", 0, 0, 0.3751], ["Ge", "3a", 0, 0, 0], ["Si", "3b", 0, 0, 0.5]], "relaxed_in": "r²SCAN", "starting_structure": "a guess, made by putting other elements into another crystal's structure, and relaxing or resizing it with learned potentials"}, "values": {"conductivity_W_per_m_K": 5.2, "conductivity_by_axis_W_per_m_K": {"a": 5.1, "b": 5.1, "c": 5.3}, "isotopically_pure_conductivity_W_per_m_K": 5.3, "conductivity_in_100_nm_grains_W_per_m_K": 3.7, "conductivity_by_axis_within_one_100_nm_grain_W_per_m_K": {"a": 3.7, "b": 3.7, "c": 3.8}, "frequency_below_which_heat_is_carried_in_100_nm_grains_cm-1": {"50%": 92, "90%": 170}, "percent_of_heat_by_the_lowest_three_branches_in_100_nm_grains": 54, "lattice_thermal_diffusivity_mm2_per_s": 4.0, "isochoric_heat_capacity_MJ_per_m3_K": 1.28, "heat_carriers": {"median_free_path_nm": 21, "median_speed_km_per_s": 3.1, "median_lifetime_ps": 7.0, "percent_of_heat_capacity_that_carries_half_the_heat": 2.3}, "frequency_below_which_heat_is_carried_cm-1": {"50%": 72, "90%": 163}, "percent_of_heat_by_frequency_cm-1": {"0 to 20": 8, "20 to 40": 16, "40 to 60": 17, "60 to 80": 14, "80 to 100": 10, "100 to 120": 9, "120 to 140": 6, "140 to 160": 7, "160 to 180": 7, "over 180": 4}, "percent_of_heat_by_branch": {"1": 17, "2": 27, "3": 21, "4": 5, "5": 6, "6": 4, "7 to 18": 19}, "modes_that_carry_the_most_heat": [{"branch": 3, "at": "q = (1/15, 0, 0)", "equivalent_wavevectors": 6, "frequency_cm-1": 28, "speed_km_per_s": 5.6, "lifetime_ps": 42, "percent_of_heat": 3.3}, {"branch": 2, "at": "q = (1/15, 0, 0)", "equivalent_wavevectors": 6, "frequency_cm-1": 18, "speed_km_per_s": 3.7, "lifetime_ps": 76, "percent_of_heat": 2.7}, {"branch": 3, "at": "q = (1/15, 0, 1/3)", "equivalent_wavevectors": 6, "frequency_cm-1": 40, "speed_km_per_s": 5.8, "lifetime_ps": 36, "percent_of_heat": 2.6}, {"branch": 1, "at": "q = (1/15, 0, 0)", "equivalent_wavevectors": 6, "frequency_cm-1": 17, "speed_km_per_s": 3.4, "lifetime_ps": 68, "percent_of_heat": 2.0}, {"branch": 2, "at": "q = (0, 1/15, 1/3)", "equivalent_wavevectors": 6, "frequency_cm-1": 26, "speed_km_per_s": 3.8, "lifetime_ps": 61, "percent_of_heat": 1.9}, {"branch": 3, "at": "q = (1/15, 1/15, 1/3)", "equivalent_wavevectors": 12, "frequency_cm-1": 55, "speed_km_per_s": 5.4, "lifetime_ps": 13, "percent_of_heat": 1.3}, {"branch": 2, "at": "q = (1/15, 1/15, 0)", "equivalent_wavevectors": 6, "frequency_cm-1": 34, "speed_km_per_s": 3.8, "lifetime_ps": 48, "percent_of_heat": 1.3}, {"branch": 3, "at": "q = (0, 1/15, 1/3)", "equivalent_wavevectors": 6, "frequency_cm-1": 36, "speed_km_per_s": 5.3, "lifetime_ps": 20, "percent_of_heat": 1.2}], "heat_capacity_weighted_anharmonic_linewidth_percent_of_frequency": 1.9, "cubic_forces_at_classical_thermal_displacements_percent_of_harmonic": 18, "four_phonon_percent_of_heat_carrying_phonons_scattering": 6, "tunnelling_percent_of_conductivity": 5}, "ground_state": {"method": "r²SCAN", "program": "dft", "energy_above_hull_meV_per_atom": 0, "magnetic_order": "none"}, "notes_on_the_results": {"notes": ["The conductivity would be 6% higher without four-phonon scattering, and 1% lower in the relaxation-time approximation.", "Our own correction for the longest sound waves, which phono3py's mesh samples poorly, gives 8% of the conductivity.", "The grains' walls are taken to scatter every phonon. The conductivity in grains includes 0.26 W/(m K) of tunnelling, which was calculated again with the walls' scattering added to the modes' widths. The values by axis within one grain include tunnelling.", "Tunnelling isn't calculated again for the mean values without four-phonon scattering and with one isotope of each element, but is held at 0.26 W/(m K).", "By the fitted force constants, the lowest optical mode at Γ is 104 cm⁻¹, moving the atoms mostly perpendicular to c, with 46% of its kinetic energy on Ca (39% on Ca1), 38% on Ge and 16% on Si; and the lowest mode of the waves that double the cell, at q = (0, 0, 3/2), is 63 cm⁻¹, moving the atoms mostly perpendicular to c, with 56% of its kinetic energy on Ge and 44% on Ca (41% on Ca2). A mode can be low because its atoms are heavy, so these shares needn't show which atom is held most loosely.", "A separate calculation of its harmonic spectrum, by frozen waves, found no imaginary mode at its own wavevectors.", "The remaining notes are on the crystal's structure and ground state.", "At its size, the gap in r²SCAN is typically 20 to 40% too narrow, by our tests, and can be under half the real one."]}, "run_times": {"this_property": ["Drawing of randomly displaced supercells: 1 s on 4 vCPUs (AMD EPYC).", "r²SCAN single point, 126 runs: from 10 s (18 atoms, 2×2×2 k-mesh) to 31 s (24 atoms, 16 k-points) on 4 vCPUs (AMD EPYC), summing to 47 min.", "r²SCAN single point, 2 runs (30 atoms, 18 k-points): 16 to 19 s each on 16 vCPUs (AMD EPYC).", "r²SCAN DFPT permittivity and Born charges with their ground state (6 atoms, 242 k-points, 512-point k-mesh for the density and further k-points of its own for the field's response): 55 s on 16 vCPUs (Intel Xeon).", "phono3py and FourPhonon, phonon Boltzmann transport with three-phonon scattering and randomly sampled four-phonon processes, after a fit of force constants to given forces (6 atoms, 2,025 three-phonon q-points): 2.3 min on 16 vCPUs (Intel Xeon).", "Together these used 4.1 vCPU-hours."]}}